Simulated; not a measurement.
{"material": "Pnma YF₃(010) on Pnnm In₄Te₃(010)", "family": "junctions of semiconductors and insulators", "design": {"substrate": "In4Te3", "film": "YF3", "fit": 1}, "method": "One abrupt interface between two stoichiometric slabs in vacuum, at 0 K, with the film strained to the substrate. Indices are on the axes of each space group's standard setting. Each crystal was relaxed beforehand in r²SCAN+rVV10 in VASP. The learned potential PET-MAD ranked its faces and endings, and with D3 chose the arrangement, and but for magnetic metals and some other magnets set the film's thinning and inner displacements and each slab's far face, which DFT holds as they are. r²SCAN+rVV10 in our DFT code (PAW, 480 eV, dipole correction) relaxed up to 6 Å on each side of the interface, and the same atoms of each slab alone, for up to three pairs of endings. The values are those of the pair with the highest work of separation less the cost of its two cuts, which is the potential's less what the bare slabs gain in DFT. Band edges are those of the unstrained bulk crystals in HSE06, plus any spin–orbit shift from r²SCAN in VASP, lined up by the atoms' potentials in each slab's middle, and followed to the interface along any field there.", "check_against_measurements": {"summary": "The valence offsets were compared with published measurements on 103 pairs, whatever face was measured, and the conduction offsets on 40, many of them derived from measured gaps. They were 0.91 and 0.93 eV off (root mean square). Half of the valence offsets were within 0.38 eV, but 19 missed by over 1 eV, and the worst by 3.9 eV. Sorted afterwards, those with a face that is said to be made neutral by a partly filled plane, or with a warning of a field, did no better than predicting no change, and those with a gap of over 6 eV were about 1.2 eV off. The work and the dipole are unchecked. About a fifth of the library was added after this comparison: most of its magnets, ordered alloys and semimetals, every crystal of over 24 atoms, and those with Pr, Nd or a noble gas.", "properties": {"valence offset": {"bar": "missed, with a mean error in a change of 0.92 eV, against a bar of 0.35 and 1.76 for predicting no change", "least_change_taken_as_resolved": "0.95 eV"}, "conduction offset": {"bar": "missed, with a mean error in a change of 0.70 eV, against a bar of 0.35 and 1.42 for predicting no change", "least_change_taken_as_resolved": "0.95 eV"}}}, "warnings": ["Only those faces of In₄Te₃ that have small cells were tried, so it may have one of lower energy.", "Nothing tests how far the two crystals would react in time, or whether this interface could be grown. Other faces, endings or oxygen contents can give very different values."], "substrate": {"formula": "In4Te3", "space_group": "Pnnm", "lattice_lengths_A": [12.834, 15.778, 4.45], "face": "(010)", "cells_in_the_ending": 1, "outer_planes_before_relaxing": "InTe, In at 1.8 Å, Te at 2.7 Å", "on_the_relaxed_bare_face": "each element's outermost atom lies at a depth of 0.0 Å for Te and 0.4 Å for In", "hse06_gap_eV": 0.47, "r2scan_rvv10_gap_without_spin_orbit_coupling_eV": 0.36, "spin_orbit_coupling_included": true, "bare_ionisation_energy_eV": 4.57, "bare_electron_affinity_eV": 4.11}, "film": {"formula": "YF3", "space_group": "Pnma", "lattice_lengths_A": [6.37, 6.835, 4.34], "face": "(010)", "cells_in_the_ending": 1, "outer_planes_before_relaxing": "F₂, Y₂F₂ at 1.3 Å, F₂ at 2.6 Å", "on_the_relaxed_bare_face": "each element's outermost atom lies at a depth of 0.0 Å for F and 1.2 Å for Y", "note": "The lattice lengths are the unstrained crystal's, and the bare levels the strained film's.", "hse06_gap_eV": 10.31, "r2scan_rvv10_gap_without_spin_orbit_coupling_eV": 8.72, "spin_orbit_coupling_included": true, "bare_ionisation_energy_eV": 10.77, "bare_electron_affinity_eV": 0.46}, "fit": "2 cells of YF₃(010) on 1 of In₄Te₃(010), with [001] along [001], in 57.1 Å² and 138 atoms; the film is strained by +2.5% and +0.7% in the plane and −0.8% along its normal", "values": {"valence_offset_eV": -6.23, "conduction_offset_eV": 3.62, "work_of_separation_J_per_m2": 0.21, "shortest_distance_across_A": 2.6, "interface_dipole_eV": -0.03, "alignment": "straddling (type I), with the lower conduction edge in In₄Te₃ and the higher valence edge in In₄Te₃"}, "standard_errors": {}, "definitions": {"valence_offset_eV": "The film's valence edge less the substrate's.", "conduction_offset_eV": "The film's conduction edge less the substrate's.", "work_of_separation_J_per_m2": "The energy to part the interface into two relaxed slabs, with the film still strained.", "shortest_distance_across_A": "The shortest distance between an atom of the substrate and one of the film.", "interface_dipole_eV": "How far joining raises the film's levels against the substrate's, from where a common vacuum level puts them."}, "search": ["the learned potential PET-MAD, with D3's dispersion, relaxed 32 placings, and has a work of separation of 0.25 J/m² for this one", "In₄Te₃ ends, before relaxing and in one cell of its face, in InTe, In at 1.8 Å, Te at 2.7 Å", "YF₃ ends, before relaxing and in one cell of its face, in F₂, Y₂F₂ at 1.3 Å, F₂ at 2.6 Å"], "other_endings": [], "bonding": "shortest distance across 2.60 Å (F–In, the film's atom first); contacts within 1.17 times their covalent radii and 0.7 Å of both atoms' shortest: Y–Te 1.8 per nm² at 3.49 Å", "structure": {"cell_A": [[4.45, 0.0, 0.0], [0.0, 12.834, 0.0], [0.0, 0.0, 61.44]], "symbols": "Te In In Te In In Te Te In In Te Te In In In In Te Te In In Te Te In In Te Te In In In In Te Te In In Te Te In In Te In In Te F F Y Y F F F F F F Y Y F F F F F F Y Y F F F F F F Y Y F F F F F F Y Y F F F F F F Y Y F F F F F F Y Y F F F F F F Y Y F F F F F F Y Y F F F F F F Y Y F F F F F F Y Y F F F F F F Y Y F F F F", "substrate_atoms": 42, "positions_from_the_learned_potential_A": [[4.45, 8.24, 6.95], [4.45, 11.35, 7.37], [2.22, 8.19, 8.71], [2.22, 10.95, 9.73], [2.23, 6.76, 11.11], [4.45, 10.9, 11.7], [2.23, 1.77, 11.5], [0.01, 8.15, 12.47], [2.22, 4.37, 12.63], [0.01, 0.58, 12.97], [0.0, 4.62, 14.5], [2.22, 10.92, 14.81], [2.22, 7.76, 14.88], [0.0, 1.87, 15.43], [0.0, 10.96, 16.6], [2.22, 5.08, 17.15], [2.22, 1.91, 17.22], [0.0, 8.21, 17.53], [0.0, 12.51, 18.92], [2.22, 8.41, 19.4], [0.0, 4.66, 19.57], [2.22, 11.08, 20.35], [0.0, 1.99, 20.52], [2.22, 6.1, 21.01], [2.22, 1.8, 22.39], [0.0, 8.33, 22.7], [0.0, 11.5, 22.77], [2.22, 4.54, 23.32], [2.22, 8.29, 24.49], [0.0, 1.34, 25.04], [0.0, 4.51, 25.11], [2.22, 11.04, 25.42], [2.2, 6.94, 26.94], [4.44, 10.79, 27.3], [2.23, 1.79, 27.41], [4.43, 8.19, 28.38], [2.2, 4.5, 28.36], [0.01, 0.38, 28.76], [4.4, 4.56, 30.26], [4.42, 1.79, 31.15], [2.29, 4.73, 32.92], [2.21, 1.6, 32.85], [1.34, 11.63, 54.49], [2.24, 2.0, 54.49], [2.56, 10.24, 53.23], [1.02, 0.61, 53.23], [3.41, 12.47, 53.29], [0.18, 2.85, 53.29], [2.31, 1.94, 51.92], [1.28, 11.57, 51.92], [3.47, 10.46, 51.11], [0.12, 0.84, 51.11], [3.17, 2.16, 49.82], [0.41, 11.78, 49.82], [2.5, 12.79, 49.81], [1.09, 9.58, 49.81], [0.13, 0.85, 48.54], [3.45, 10.48, 48.54], [1.22, 11.58, 47.69], [2.36, 1.95, 47.69], [2.63, 10.28, 46.42], [0.95, 0.65, 46.42], [3.31, 12.48, 46.42], [0.27, 2.85, 46.43], [2.36, 1.95, 45.15], [1.23, 11.58, 45.15], [3.45, 10.48, 44.3], [0.13, 0.85, 44.3], [3.18, 2.15, 43.03], [0.41, 11.78, 43.03], [2.5, 12.79, 43.03], [1.09, 9.58, 43.03], [0.13, 0.85, 41.76], [3.45, 10.48, 41.76], [1.22, 11.58, 40.91], [2.36, 1.95, 40.91], [2.63, 10.28, 39.66], [0.94, 0.66, 39.65], [3.3, 12.49, 39.63], [0.27, 2.86, 39.64], [2.33, 1.97, 38.32], [1.23, 11.6, 38.35], [3.49, 10.48, 37.54], [0.08, 0.88, 37.53], [3.19, 2.15, 36.2], [0.35, 11.81, 36.25], [2.42, 12.77, 36.18], [1.19, 9.57, 36.16], [0.06, 0.79, 35.01], [3.58, 10.42, 34.97], [1.34, 5.21, 54.49], [2.24, 8.42, 54.49], [2.56, 3.82, 53.23], [1.02, 7.03, 53.23], [3.41, 6.05, 53.29], [0.18, 9.27, 53.29], [2.31, 8.36, 51.92], [1.28, 5.15, 51.92], [3.47, 4.04, 51.11], [0.12, 7.25, 51.11], [3.17, 8.57, 49.82], [0.41, 5.36, 49.82], [2.5, 6.37, 49.81], [1.09, 3.16, 49.81], [0.13, 7.27, 48.54], [3.45, 4.06, 48.54], [1.22, 5.16, 47.69], [2.36, 8.37, 47.69], [2.63, 3.86, 46.42], [0.95, 7.07, 46.42], [3.31, 6.06, 46.42], [0.27, 9.27, 46.43], [2.36, 8.37, 45.15], [1.23, 5.16, 45.15], [3.45, 4.06, 44.3], [0.13, 7.27, 44.3], [3.18, 8.57, 43.03], [0.41, 5.36, 43.03], [2.5, 6.37, 43.03], [1.09, 3.16, 43.03], [0.13, 7.27, 41.76], [3.45, 4.06, 41.76], [1.22, 5.16, 40.91], [2.36, 8.37, 40.91], [2.64, 3.86, 39.65], [0.95, 7.08, 39.66], [3.32, 6.06, 39.62], [0.28, 9.28, 39.64], [2.35, 8.38, 38.34], [1.24, 5.18, 38.35], [3.49, 4.04, 37.48], [0.1, 7.3, 37.54], [3.25, 8.62, 36.24], [0.35, 5.43, 36.28], [2.41, 6.36, 36.16], [1.22, 3.25, 36.1], [0.0, 7.21, 34.96], [3.64, 4.07, 34.88]], "relaxed_positions_A": [[4.45, 8.24, 6.95], [4.45, 11.35, 7.37], [2.22, 8.19, 8.71], [2.22, 10.95, 9.73], [2.23, 6.76, 11.11], [4.45, 10.9, 11.7], [2.23, 1.77, 11.5], [0.01, 8.15, 12.47], [2.22, 4.37, 12.63], [0.01, 0.58, 12.97], [0.0, 4.62, 14.5], [2.22, 10.92, 14.81], [2.22, 7.76, 14.88], [0.0, 1.87, 15.43], [0.0, 10.96, 16.6], [2.22, 5.08, 17.15], [2.22, 1.91, 17.22], [0.0, 8.21, 17.53], [0.0, 12.51, 18.92], [2.22, 8.41, 19.4], [0.0, 4.66, 19.57], [2.22, 11.08, 20.35], [0.0, 1.99, 20.52], [2.22, 6.1, 21.01], [2.22, 1.8, 22.39], [0.0, 8.33, 22.7], [0.0, 11.5, 22.77], [2.22, 4.54, 23.32], [2.22, 8.29, 24.49], [0.0, 1.34, 25.04], [0.0, 4.51, 25.11], [2.22, 11.04, 25.42], [2.2, 7.03, 26.99], [4.45, 10.82, 27.28], [2.21, 1.85, 27.45], [4.43, 8.27, 28.44], [2.18, 4.56, 28.37], [-0.0, 0.4, 28.75], [4.38, 4.61, 30.33], [4.42, 1.82, 31.13], [2.24, 4.74, 32.84], [2.21, 1.65, 32.87], [1.37, 11.63, 54.47], [2.26, 2.0, 54.47], [2.59, 10.23, 53.21], [1.04, 0.61, 53.21], [3.43, 12.47, 53.27], [0.2, 2.85, 53.27], [2.33, 1.94, 51.9], [1.3, 11.57, 51.9], [3.49, 10.46, 51.09], [0.14, 0.84, 51.09], [3.2, 2.15, 49.8], [0.43, 11.78, 49.8], [2.52, 12.79, 49.79], [1.11, 9.58, 49.79], [0.16, 0.85, 48.52], [3.48, 10.48, 48.52], [1.25, 11.58, 47.67], [2.38, 1.95, 47.67], [2.66, 10.28, 46.4], [0.97, 0.65, 46.4], [3.33, 12.48, 46.4], [0.3, 2.85, 46.4], [2.38, 1.95, 45.13], [1.25, 11.58, 45.13], [3.47, 10.48, 44.28], [0.15, 0.85, 44.28], [3.2, 2.15, 43.01], [0.44, 11.78, 43.01], [2.52, 12.79, 43.01], [1.11, 9.58, 43.01], [0.16, 0.85, 41.74], [3.48, 10.48, 41.74], [1.25, 11.58, 40.89], [2.38, 1.95, 40.89], [2.65, 10.27, 39.63], [0.97, 0.65, 39.62], [3.34, 12.47, 39.63], [0.29, 2.85, 39.64], [2.35, 1.97, 38.31], [1.26, 11.59, 38.34], [3.53, 10.48, 37.54], [0.09, 0.87, 37.53], [3.22, 2.17, 36.16], [0.37, 11.81, 36.24], [2.44, 12.76, 36.19], [1.21, 9.58, 36.17], [0.08, 0.78, 35.02], [3.6, 10.43, 34.98], [1.37, 5.21, 54.47], [2.26, 8.42, 54.47], [2.59, 3.82, 53.21], [1.04, 7.03, 53.21], [3.43, 6.05, 53.27], [0.2, 9.26, 53.27], [2.33, 8.36, 51.9], [1.3, 5.15, 51.9], [3.49, 4.04, 51.09], [0.14, 7.25, 51.09], [3.2, 8.57, 49.8], [0.43, 5.36, 49.8], [2.52, 6.37, 49.79], [1.11, 3.16, 49.79], [0.16, 7.27, 48.52], [3.48, 4.06, 48.52], [1.25, 5.16, 47.67], [2.38, 8.37, 47.67], [2.66, 3.86, 46.4], [0.97, 7.07, 46.4], [3.33, 6.06, 46.4], [0.3, 9.27, 46.4], [2.38, 8.37, 45.13], [1.25, 5.16, 45.13], [3.47, 4.06, 44.28], [0.15, 7.27, 44.28], [3.2, 8.57, 43.01], [0.44, 5.36, 43.01], [2.52, 6.37, 43.01], [1.11, 3.16, 43.01], [0.16, 7.27, 41.74], [3.48, 4.06, 41.74], [1.25, 5.16, 40.89], [2.38, 8.37, 40.89], [2.66, 3.85, 39.61], [0.98, 7.07, 39.63], [3.34, 6.05, 39.62], [0.29, 9.26, 39.64], [2.37, 8.38, 38.34], [1.27, 5.17, 38.34], [3.52, 4.05, 37.49], [0.11, 7.29, 37.54], [3.28, 8.62, 36.22], [0.38, 5.43, 36.25], [2.44, 6.38, 36.18], [1.23, 3.23, 36.14], [0.04, 7.22, 34.98], [3.65, 4.07, 34.91]], "largest_force_eV_per_A": 0.032}, "run_times": ["structure search with the learned potential PET-MAD and D3 (138 atoms): 385 s on 16 vCPUs (AMD EPYC).", "r²SCAN+rVV10 potentials and edges of a bulk crystal in our DFT code, 2 runs (16 to 28 atoms): 5 to 22 s each on 16 vCPUs (AMD EPYC, Intel Xeon).", "HSE06 band edges of a bulk crystal in our DFT code (28 atoms): 15 s on 60 vCPUs (AMD EPYC).", "HSE06 band edges of a bulk crystal in our DFT code (16 atoms): 9 s on 16 vCPUs (Intel Xeon).", "r²SCAN+rVV10 relaxation of a slab in our DFT code, 3 runs (42 to 138 atoms): 54 to 583 s each on 16 vCPUs (AMD EPYC, Intel Xeon).", "r²SCAN+rVV10 single point of a slab in our DFT code, 3 runs (42 to 138 atoms): 37 to 254 s each on 16 vCPUs (AMD EPYC, Intel Xeon)."]}